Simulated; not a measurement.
{"series": "Adsorption of compounds of Mo on bare MgO(100)", "what_changes": "the ligands", "about": "These values are gathered from the members' own records, and the series may have further members that aren't given here. A pair of members is compared in the methods that have both. The methods disagree on it if two put it in opposite orders, each by more than any stated margin, and it's otherwise too close to tell if one is within that margin. Signs are counted likewise. A percentage is null where the mean size is within the margin. Agreement between methods doesn't show that they're right.", "quantities": [{"quantity": "adsorption energy, in eV", "methods_and_checks": ["Plane-wave PAW DFT, with one adsorbate in a periodic slab's cell. A learned potential proposed the poses, r²SCAN+rVV10 relaxed the best, and the other functionals took its lowest structure, which they relaxed again on metals and left as it was elsewhere, so another form may be lower in them. Each value is for the lowest structure found in which the adsorbate stays whole, counted from the clean slab and the free adsorbate, and is negative for binding. A member that reacted in every start, or in effect in its lowest structure, is missing. Reactions weren't searched for and no barrier was calculated, so a member with no remark on a lower product may be only metastable too. Members can also differ in their cell, as each one's coverage shows, and unlike surfaces in their slab's thickness and in how fully they're ended."], "members": [{"member": "MoO2Cl2", "note": "0.7 per nm²; Mo bonded to the surface's O at 1.97 Å, with 1 Mg–O bond of the slab opened; its class is unchecked against measurements", "r²SCAN+rVV10": -1.83, "rev-vdW-DF2": -1.48, "RPBE-D3": -1.65, "HSE06-D3": -2.01, "ωB97M-V": -1.7}, {"member": "MoCl5", "note": "0.7 per nm²; Mo bonded to the surface's O at 1.86 Å, with 1 Mg–O bond of the slab opened; its class is unchecked against measurements", "r²SCAN+rVV10": -2.87, "rev-vdW-DF2": -2.44, "RPBE-D3": -2.91, "HSE06-D3": -3.27, "ωB97M-V": -2.94}, {"member": "MoF6", "note": "0.7 per nm²; Mo bonded to the surface's O at 1.92 Å, with 1 Mg–O bond of the slab opened; its class is unchecked against measurements", "r²SCAN+rVV10": -2.39, "rev-vdW-DF2": -1.86, "RPBE-D3": -1.88, "HSE06-D3": -2.36, "ωB97M-V": -2.2}, {"member": "Mo(CO)6", "note": "0.7 per nm²; C bonded to the surface's O at 1.24 Å, with 4 Mg–O bonds of the slab opened; its class is unchecked against measurements", "r²SCAN+rVV10": -0.59, "rev-vdW-DF2": -0.26, "RPBE-D3": -0.26, "HSE06-D3": -0.81, "ωB97M-V": -0.43}], "agreement": {"margin": 0.05, "all methods": {"on_each_member's_sign": {"agree": 4, "disagree": 0}, "on_each_pair's_order": {"agree": 6, "disagree": 0}}, "rev-vdW-DF2 against r²SCAN+rVV10": {"on_each_member's_sign": {"agree": 4, "disagree": 0}, "on_each_pair's_order": {"agree": 6, "disagree": 0}, "mean_difference": 0.41, "mean_absolute_difference_as_percent_of_the_mean_size": 21.4, "mean_absolute_difference_in_changes_between_members_as_percent_of_their_mean_size": 9.2}, "RPBE-D3 against r²SCAN+rVV10": {"on_each_member's_sign": {"agree": 4, "disagree": 0}, "on_each_pair's_order": {"agree": 6, "disagree": 0}, "mean_difference": 0.245, "mean_absolute_difference_as_percent_of_the_mean_size": 13.8, "mean_absolute_difference_in_changes_between_members_as_percent_of_their_mean_size": 24.3}, "HSE06-D3 against r²SCAN+rVV10": {"on_each_member's_sign": {"agree": 4, "disagree": 0}, "on_each_pair's_order": {"agree": 6, "disagree": 0}, "mean_difference": -0.192, "mean_absolute_difference_as_percent_of_the_mean_size": 10.8, "mean_absolute_difference_in_changes_between_members_as_percent_of_their_mean_size": 18.0}, "ωB97M-V against r²SCAN+rVV10": {"on_each_member's_sign": {"agree": 4, "disagree": 0}, "on_each_pair's_order": {"agree": 6, "disagree": 0}, "mean_difference": 0.103, "mean_absolute_difference_as_percent_of_the_mean_size": 7.2, "mean_absolute_difference_in_changes_between_members_as_percent_of_their_mean_size": 10.9}}}]}